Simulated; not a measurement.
{"film": "amorphous InGaZnO₄ (cooled at 270 K/ps)", "defect": "one added O", "series": "Added O atoms in amorphous InGaZnO₄ (cooled at 270 K/ps), from site to site", "method": "Plane-wave PAW DFT in our DFT code, at the one k-point (¼, ¼, ¼) and at the film's own fixed lattice. r²SCAN found the structures, with the middle of a smooth cutoff at 330 eV in the searches and then at 540 eV. HSE06, DD-PBE0 and HISS are single points at those structures, at 510 eV. DD-PBE0 has 1/ε∞ = 0.279 of exact exchange, by the film's calculated ε∞, and HISS is a double range-separated hybrid. An even number of electrons was relaxed without spin, and then tested for a lower magnetic state in r²SCAN, but in the hybrids only at a peroxide's saddles with a narrow gap. \"HSE06, relaxed\" is no single point, but has each structure converged again in HSE06. At each charge DFT relaxed starting structures about the site. Where a first round of those gave a form of the wanted sort, with an even number of electrons, a learned potential proposed more. The lowest form of that sort was taken, which needn't be the lowest in the cell. Where hops were searched, it then settled, step by step, into any lower minimum that it reaches with its charge kept, either over less than 0.2 eV or, if that minimum is no hop away, by a way no higher than its lowest hop. The film wasn't annealed about it. At −2 the added O is an oxide ion like the rest, and is taken to be the one that is left over when all O are matched to the perfect film's sites by the least movement. At 0 two O are bonded, as a peroxide. The first starts lay within about 3.5 Å of the chosen O, and were followed wherever they relaxed to. The charge −1, which has one hole within 4.2 Å of the added O, was searched from their forms. A single hole counts as trapped if two atoms have at least 0.45 of its spin in r²SCAN, by Hirshfeld's moments. r²SCAN tends to spread a hole, and to distort the film too little about it. It may find none where a hybrid would, and the hybrids' single points may bind one too weakly. That, or a missed form, would make the correlation energy U too low. So a hole was also relaxed in HSE06 directly, with the metals pushed back from one O near the defect, and the spin set there. It began from r²SCAN's lowest minimum, or from the form with no hole, and r²SCAN's starts may include its result. In \"HSE06, relaxed\", levels and comparisons between sites take the lower of the two forms, unless that hole went over 4.2 Å away. Where it's over 0.1 eV the lower, those comparisons leave out the other methods' values that involve this charge, as a film's means always do. They leave out those values in every method where HSE06's hole didn't stay at the defect, and r²SCAN's lies over 0.2 eV above one that spread or went elsewhere. A hop moves the defect by over 1.5 Å, or changes which anions are bonded to each other. It keeps its charge all the way, and in r²SCAN has a barrier back of at least 0.15 eV. Ways on which the charge leaves for a band weren't aimed at, and don't count. An oxide ion often moves by pushing on the next, so any O within 3 Å of it may make that move. But where the spare's own place moves no more than 1.5 Å, it's called a rearrangement, and isn't ranked among the ion's hops. A peroxide's paths were searched without spin, so a lower one on which its two holes part would be missed. A hop's barrier is r²SCAN's highest saddle over the start, with no zero-point energy or correction for images. Where it has several, those within 0.1 eV of that one were tested too, and some lower ones, as where its prefactor is large. So was every saddle at which a peroxide's bond is over 1.6 Å long, or shared with a third O, as the hybrids raise those. Its rate adds the waiting time over any of them that lengthens the wait by a quarter or more in some method. An untested one may still be the slowest. A rate is along that one way, and counts no time in any minimum but the start. A hop's end may fall further. A single hop may be undone, so these aren't the activation energies of diffusion. Climbing-image nudged elastic bands (NEBs) ran towards the likeliest neighbouring minima. A saddle was sought at each hump, and any that converged was relaxed down both sides, until saddles, or NEBs with no hump, joined the two ends, or a few rounds had run. The lowest hops found are given, with each sort of end in turn. Rates are from harmonic transition-state theory with quantum modes and no thermal expansion, times Skodje and Truhlar's tunnelling factor for a parabolic barrier. A prefactor is one saddle's rate divided by exp(−barrier/kT), so it includes the zero-point energy, which the barrier leaves out. Every method's rate has r²SCAN's prefactor, in which any other mode within 15 cm⁻¹ of zero counts as 15. The modes are the whole cell's, at the lower cutoff. Structures and charges are r²SCAN's. A way that was still unjoined after a few rounds of NEBs was dropped, unless those put it under every joined hop, in which case more were run. In, Ga and Zn count as bonded to O, F or N within 2.65, 2.35 and 2.5 Å, and to Cl within 0.35 more. Two anions are bonded within 2.1 Å, or 2.3 with Cl. A metal's count of O leaves out an added O₂. Its bond to O is broken or made if it passes that length by 0.15 Å on both sides.", "film's_making": "The film is modelled by 8 cubic, periodic and stoichiometric cells of 168 atoms, with no surface and no hydrogen of their own. A learned potential cooled each from a melt, at 270 K/ps from 1,900 to 700 K, at no pressure. r²SCAN relaxed the cells to zero pressure, though a cube keeps a shear stress of about 1 GPa, and aged them: it put a vacancy (neutral, and +2) or a proton at each O, or a hydride beside each metal atom, relaxed, undid that and relaxed again, and kept any form that was over 0.04 eV lower with no O–O or metal–metal bond. A wider search can still find lower ones. A sputtered or ALD film isn't made so, and its structure may differ.", "known_errors": "At 14 sites of seven such defects in two compositions, r²SCAN's search was repeated with about twice the starts and paths. Two, of F and Cl in an O's place, found lower starts and hadn't ended. Of the others' 14 lowest barriers, eight stayed within 0.05 eV, and six fell, by 3 to 23%, so a lower hop is often missed. Converged again in cells four times as large, in r²SCAN at the lower cutoff, 13 barriers moved by 0.06 eV (root mean square; 4% of their mean), and one of them by about 20%. Another, which moves 26 atoms, didn't converge there. At the same structures, 94 r²SCAN barriers, none of them O₂'s, differed in VASP by 0.05 eV (root mean square; 4% of their mean), and the oxide ion's by 9%. Against the RPA at the same structures, 131 barriers of F, Cl, N₂ and the oxide ion differed by 8% in r²SCAN, 4% in HSE06, 5% in DD-PBE0 and 14% in HISS (root mean squares, over their mean of 1.3 eV). But 31 of a peroxide were on average 5% under the RPA's in r²SCAN, and 28% over it in HSE06, 33% in DD-PBE0 and 55% in HISS. These defects' prefactors weren't tested, and nor was the harmonic approximation.", "lab_check": "We know of no measured barrier or rate that is surely this defect's, so these values are unchecked.", "cell": {"atoms": "In24 Ga24 Zn24 O96", "side_Å": 12.87, "film's_density_g/cm³": 5.75}, "site": "cell 4, site 121, an O that was chosen at random, apart from its cell's others, though its defect then led to a lower form of the cell", "charges": [{"charge": "−2", "start": {"it_is": "an oxide ion", "its_anions": [{"atom": "O", "its_metals_(and_how_many_O_each_has)": "Ga at 1.89 Å (6 O), Ga at 1.91 Å (5 O), Zn at 1.94 Å (4 O)", "Bader_charge_e": -1.32}]}, "other_charges'_lowest_forms,_with_electrons_at_the_conduction_edge": {"0": {"away_Å": 2.5, "over_this_start,_with_that_move_but_no_barrier_eV": {"r²SCAN": 1.74, "HSE06": 1.98, "DD-PBE0": 2.8, "HISS": 2.77, "HSE06, relaxed": 2.03}}, "−1": {"away_Å": 0.4, "over_this_start,_with_that_move_but_no_barrier_eV": {"r²SCAN": 1.04, "HSE06": 1.36, "DD-PBE0": 1.78, "HISS": 1.77, "HSE06, relaxed": 1.4}}}, "search": "22 relaxations at neighbouring places, 18 NEBs and 18 saddles, some of which may be the same", "hops": [{"hop": "the spare oxide ion moves on", "the_spare's_place_moves,_whichever_O_takes_it,_by_Å": 3.8, "saddles_on_the_way": 2, "film's_change": {"furthest_move": "O by 1.68 Å", "move_over_0.5_Å": "9 O, 2 Zn and 1 Ga", "bonds_broken": "3 Ga–O and 2 Zn–O", "bonds_made": "3 In–O and 6 Zn–O"}, "saddle": {"its_unstable_mode_moves_most": "O", "moving_O's_metals": "Zn at 1.86 Å (4 O), In at 2.06 Å (5 O), In at 2.11 Å (6 O)", "atoms_within_3.5_Å_of_the_moving_O_xyz": "O 0.00 0.00 0.00; Zn -1.59 -0.25 0.92; In -0.10 -0.63 -1.96; In 1.45 1.22 0.94; O 2.77 0.64 -0.73; O 1.03 2.75 -0.46; O -0.02 1.71 2.52; O -1.57 -2.15 -1.66; O -3.11 0.01 -0.47; Zn -0.81 3.18 -0.79; O -1.97 -1.51 2.33; O 0.94 -2.49 -2.15", "imaginary_wavenumber_cm⁻¹": 45}, "end": {"it_is": "an oxide ion", "its_anions": [{"atom": "O", "its_metals_(and_how_many_O_each_has)": "Zn at 1.93 Å (4 O), Zn at 2.08 Å (5 O), Ga at 2.09 Å (5 O), In at 2.15 Å (5 O)", "Bader_charge_e": -1.28}]}, "end_over_the_start_eV": {"r²SCAN": 0.73, "HSE06": 0.6, "DD-PBE0": 0.54, "HISS": 0.39, "HSE06, relaxed": 0.6}, "barrier's_range_across_methods": {"eV": 0.29, "percent_of_their_mean": 19}, "zero-point_change_eV": 0.06, "rates": {"100 °C": {"prefactor_THz": 2.8, "log10_of_the_rate_per_second": {"r²SCAN": -10.2, "HSE06": -8.5, "DD-PBE0": -8.0, "HISS": -6.3, "HSE06, relaxed": -8.7}, "range_in_decades": 3.9}, "250 °C": {"prefactor_THz": 4.3, "log10_of_the_rate_per_second": {"r²SCAN": -3.5, "HSE06": -2.3, "DD-PBE0": -2.0, "HISS": -0.7, "HSE06, relaxed": -2.4}, "range_in_decades": 2.8}, "400 °C": {"prefactor_THz": 5.2, "log10_of_the_rate_per_second": {"r²SCAN": 0.1, "HSE06": 1.1, "DD-PBE0": 1.4, "HISS": 2.3, "HSE06, relaxed": 1.0}, "range_in_decades": 2.2}}, "notes": ["Much of the cell rearranges on the way, so its barrier and prefactor may depend strongly on the cell's size."]}, {"hop": "the spare oxide ion moves on", "the_spare's_place_moves,_whichever_O_takes_it,_by_Å": 4.96, "saddles_on_the_way": 2, "film's_change": {"furthest_move": "O by 1.86 Å", "move_over_0.5_Å": "6 O and 1 In", "bonds_broken": "1 In–O, 3 Ga–O and 1 Zn–O", "bonds_made": "4 In–O and 2 Zn–O"}, "saddle": {"its_unstable_mode_moves_most": "O", "moving_O's_metals": "In at 2.01 Å (6 O), In at 2.01 Å (5 O)", "atoms_within_3.5_Å_of_the_moving_O_xyz": "O 0.00 0.00 0.00; In -1.40 0.98 -1.06; In 1.05 -1.34 1.07; O 0.18 -0.08 -2.71; Ga 1.82 -0.42 -2.03; O 2.69 -0.68 -0.45; O -1.31 2.70 0.48; O 1.54 1.57 2.12; Zn -0.15 2.30 2.02; In 2.79 1.29 0.50; O -0.49 -2.87 1.16; O 1.93 2.27 -1.08; O -1.88 -0.71 2.48", "imaginary_wavenumber_cm⁻¹": 145}, "end": {"it_is": "an oxide ion", "its_anions": [{"atom": "O", "its_metals_(and_how_many_O_each_has)": "Zn at 2.10 Å (5 O), In at 2.11 Å (5 O), In at 2.20 Å (5 O), In at 2.41 Å (6 O)", "Bader_charge_e": -1.27}]}, "end_over_the_start_eV": {"r²SCAN": 0.85, "HSE06": 0.84, "DD-PBE0": 0.83, "HISS": 0.75}, "barrier_eV": {"r²SCAN": 1.7, "HSE06": 1.64, "DD-PBE0": 1.61, "HISS": 1.47, "HSE06, relaxed": 1.64}, "barrier's_range_across_methods": {"eV": 0.22, "percent_of_their_mean": 14}, "zero-point_change_eV": 0.03, "rates": {"100 °C": {"prefactor_THz": 46.0, "log10_of_the_rate_per_second": {"r²SCAN": -9.2, "HSE06": -8.4, "DD-PBE0": -8.1, "HISS": -6.2, "HSE06, relaxed": -8.5}, "range_in_decades": 3.0}, "250 °C": {"prefactor_THz": 66.0, "log10_of_the_rate_per_second": {"r²SCAN": -2.5, "HSE06": -1.9, "DD-PBE0": -1.7, "HISS": -0.4, "HSE06, relaxed": -2.0}, "range_in_decades": 2.2}, "400 °C": {"prefactor_THz": 77.0, "log10_of_the_rate_per_second": {"r²SCAN": 1.2, "HSE06": 1.6, "DD-PBE0": 1.8, "HISS": 2.9, "HSE06, relaxed": 1.6}, "range_in_decades": 1.7}}, "notes": ["At the end, relaxing in HSE06 led to another structure, with a move of 0.6 Å, so that has no value."]}], "barriers_of_the_other_hops_that_were_found,_in_r²SCAN_at_the_lower_cutoff_eV": [1.7, 2.08, 2.21], "notes": ["In r²SCAN, HSE06 and relaxed HSE06, another charge's lowest form lies under the top of every hop that was found, so it may sooner change its charge. Doing so in place may take more."]}, {"charge": "0", "start": {"it_is": "a peroxide ion", "bonds": ["O–O at 1.475 Å"], "its_anions": [{"atom": "O", "its_metals_(and_how_many_O_each_has)": "Ga at 1.95 Å (5 O), Zn at 2.02 Å (5 O)", "Bader_charge_e": -0.71}, {"atom": "O", "its_metals_(and_how_many_O_each_has)": "Zn at 1.95 Å (4 O), In at 2.15 Å (5 O)", "Bader_charge_e": -0.68}]}, "other_charges'_lowest_forms,_with_electrons_at_the_conduction_edge": {"−1": {"away_Å": 2.1, "over_this_start,_with_that_move_but_no_barrier_eV": {"r²SCAN": -0.7, "HSE06": -0.62, "DD-PBE0": -1.02, "HISS": -1.0, "HSE06, relaxed": -0.64}}, "−2": {"away_Å": 2.5, "over_this_start,_with_that_move_but_no_barrier_eV": {"r²SCAN": -1.74, "HSE06": -1.98, "DD-PBE0": -2.8, "HISS": -2.77, "HSE06, relaxed": -2.03}}}, "search": "36 relaxations at neighbouring places, 16 NEBs and 20 saddles, some of which may be the same", "hops": [{"hop": "the O–O bond passes to another pair of O", "saddles_on_the_way": 2, "film's_change": {"furthest_move": "O by 1.59 Å", "move_over_0.5_Å": "4 O, 1 In and 3 Zn", "bonds_broken": "1 In–O, 1 Ga–O and 2 Zn–O", "bonds_made": "1 In–O, 1 Ga–O and 3 Zn–O"}, "saddle": {"its_unstable_mode_moves_most": "O", "bonds": ["O–O at 1.924 Å", "O–O at 1.890 Å"], "its_anions": [{"atom": "O", "its_metals_(and_how_many_O_each_has)": "Zn at 1.94 Å (3 O), In at 2.13 Å (5 O), In at 2.16 Å (5 O)", "Bader_charge_e": -1.03}, {"atom": "O", "its_metals_(and_how_many_O_each_has)": "Ga at 1.99 Å (5 O), Zn at 2.12 Å (5 O), In at 2.19 Å (5 O), Zn at 2.39 Å (4 O)", "Bader_charge_e": -1.04}, {"atom": "O", "its_metals_(and_how_many_O_each_has)": "Zn at 1.96 Å (4 O), Zn at 2.10 Å (5 O)", "Bader_charge_e": -0.64}], "moving_O's_metals": "Zn at 1.96 Å (4 O), Zn at 2.10 Å (5 O)", "atoms_within_3.5_Å_of_the_moving_O_xyz": "O 0.00 0.00 0.00; O -1.22 -0.73 1.25; O 1.19 0.88 -1.24; Zn 0.24 1.14 1.57; Zn -2.01 -0.08 -0.60; Zn 1.16 -0.47 -2.63; In -0.19 2.38 -1.84; O 0.37 2.92 1.02; O -2.15 1.70 -1.49; Ga -1.53 -2.64 0.79; O -0.70 -0.55 -3.04; In -0.10 -1.21 3.07; O -2.35 -2.18 -0.86; In 2.70 2.04 -0.23; O 0.89 0.59 3.28; O 3.26 0.48 1.03", "imaginary_wavenumber_cm⁻¹": 294}, "end": {"it_is": "a peroxide ion", "bonds": ["O–O at 1.504 Å"], "its_anions": [{"atom": "O", "its_metals_(and_how_many_O_each_has)": "Zn at 2.03 Å (3 O), In at 2.19 Å (5 O), In at 2.24 Å (5 O)", "Bader_charge_e": -0.76}, {"atom": "O", "its_metals_(and_how_many_O_each_has)": "Zn at 2.02 Å (4 O), Zn at 2.24 Å (5 O)", "Bader_charge_e": -0.66}]}, "end_over_the_start_eV": {"r²SCAN": 0.74, "HSE06": 0.84, "DD-PBE0": 0.87, "HISS": 0.99, "HSE06, relaxed": 0.84}, "barrier_eV": {"r²SCAN": 1.2, "HSE06": 1.59, "DD-PBE0": 1.67, "HISS": 1.95, "HSE06, relaxed": 1.59}, "barrier's_range_across_methods": {"eV": 0.75, "percent_of_their_mean": 47}, "zero-point_change_eV": -0.06, "rates": {"100 °C": {"prefactor_THz": 25.0, "log10_of_the_rate_per_second": {"r²SCAN": -2.8, "HSE06": -8.0, "DD-PBE0": -9.1, "HISS": -12.9, "HSE06, relaxed": -8.1}, "range_in_decades": 10.2}, "250 °C": {"prefactor_THz": 19.0, "log10_of_the_rate_per_second": {"r²SCAN": 1.7, "HSE06": -2.0, "DD-PBE0": -2.8, "HISS": -5.5, "HSE06, relaxed": -2.0}, "range_in_decades": 7.3}, "400 °C": {"prefactor_THz": 17.0, "log10_of_the_rate_per_second": {"r²SCAN": 4.3, "HSE06": 1.3, "DD-PBE0": 0.8, "HISS": -1.4, "HSE06, relaxed": 1.3}, "range_in_decades": 5.6}}}], "barriers_of_the_other_hops_that_were_found,_in_r²SCAN_at_the_lower_cutoff_eV": [1.48, 1.85, 1.86, 1.88, 1.92], "notes": ["r²SCAN's search found a way at about 1.09 eV on which its charge or spin doesn't stay in place, and which isn't counted.", "In r²SCAN, HSE06, DD-PBE0, HISS and relaxed HSE06, another charge's lowest form lies under the top of every hop that was found, so it may sooner change its charge in a film that has free electrons. Doing so in place may take more."]}], "note_on_the_runs": "A run of rough relaxations has up to four, with the time of all and the steps of the longest.", "run_times": ["rough r²SCAN relaxations of a search, in our DFT code, 15 runs (169 atoms): 326 to 2,249 s each on 4 vCPUs (AMD EPYC, Intel Xeon).", "rough r²SCAN bands, with their saddles and descents, in our DFT code, 34 runs (169 atoms): 280 to 8,215 s each on 4 vCPUs (AMD EPYC, Intel Xeon).", "r²SCAN saddle search and single point, in our DFT code, 3 runs (169 atoms): 322 to 803 s each on 8 vCPUs (AMD EPYC, Intel Xeon).", "single points in HSE06, DD-PBE0, HISS, with the search for lower states, in our DFT code, 6 runs (169 atoms): 39 to 54 s each on one H100.", "HSE06 saddle search and single point, in our DFT code (169 atoms): 747 s on 16 vCPUs (AMD EPYC).", "r²SCAN relaxation and single point, in our DFT code, 3 runs (169 atoms): 380 to 585 s each on 8 vCPUs (Intel Xeon).", "HSE06 relaxation and single point, in our DFT code, 3 runs (169 atoms): 23 to 26 s each on one H100.", "the whole cell's rough r²SCAN force constants, by finite differences, in our DFT code, 5 runs (169 atoms): 12,658 to 34,004 s each on 4 vCPUs (AMD EPYC, Intel Xeon).", "HSE06 saddle search and single point, in our DFT code, 2 runs (169 atoms): 32 to 38 s each on one H100."]}